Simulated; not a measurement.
{"formula": "K3BiHg2O6", "space_group": "C2/m", "property": "Bader charges", "method": {"name": "r²SCAN, with Bader's analysis of the density", "program": "our DFT code", "known_error": "In our tests on over 100 crystals, our DFT code's and VASP's mean charges of an element differed by 0.01 e in the median, and by about 0.3 e at most, in perchlorates, where our DFT code's match a calculation with all the electrons."}, "notes": ["A Bader charge is not an oxidation state: in a salt it's usually smaller, and in an alloy it also counts how the atoms share the space.", "Our own script averages the atoms' charges, and gives any maximum of the density on a bond between two like atoms of a non-metal or metalloid to those atoms.", "The values leave out spin–orbit coupling.", "The remaining notes are on the crystal's structure and ground state.", "The gap in r²SCAN is typically 20 to 30% too narrow, by our tests."], "structure": {"cell": {"a": 5.876, "b": 11.278, "c": 6.139, "beta": 102.24}, "sites": [["K", "2a", 0, 0, 0], ["K", "4g", 0, 0.3203, 0], ["Bi", "2d", 0, 0.5, 0.5], ["Hg", "4h", 0, 0.1522, 0.5], ["O", "4i", 0.3194, 0, 0.7474], ["O", "8j", 0.2377, 0.3606, 0.677]], "relaxed_in": "r²SCAN", "starting_structure": "a guess, made by putting other elements into another crystal's structure, and relaxing or resizing it with learned potentials"}, "values": {"mean_charges_e": {"K": 0.84, "Bi": 2.48, "Hg": 0.92, "O": -1.14}, "mean_basin_volumes_Å3": {"K": 18.5, "Bi": 13.3, "Hg": 21.0, "O": 14.7}}, "ground_state": {"method": "r²SCAN", "program": "our DFT code", "energy_above_hull_meV_per_atom": 0, "magnetic_order": "none"}, "run_times": {"this_property": ["Our DFT code, r²SCAN single point with Bader charges (12 atoms, 200 k-points): 27 s on 4 vCPUs (Intel Xeon)."]}}